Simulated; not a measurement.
{"step": "AlH2(acac)* → AlH2* + acac*", "abbreviations": {"acac": "acetylacetonate, C5H7O2"}, "face": "Ni₂Al₃(10-11)", "method": "r²SCAN+rVV10 single points in two plane-wave PAW programs, our DFT code and VASP 6.6.1 (at 600 eV, mostly on its GW or hard potentials, with real-space projectors and from a rough start in RPBE), on a saddle and the minima on its two sides, as rev-vdW-DF2 made them from a learned potential's path. They share the slab of 90 atoms, the k-mesh and the smearing. Both values are without spin, so that they can be compared. rev-vdW-DF2 found no moment at the saddle, though r²SCAN may have a lower, magnetic state. The minima needn't be the lowest states of the reactants and products, and a star marks what is adsorbed. This tests the programs, and says nothing of the functional's own error.", "bonded": {"before": "Al to 4 Al; O to 1 Al (×2); C to 1 Al; H to 1 Al", "top": "Al to 3 Al; O to 1 Al; C to 1 Al (×2); O to 2 Al; H to 1 Al", "after": "Al to 2 Al; O to 1 Al; C to 1 Al (×2); O to 2 Al; H to 1 Al"}, "top_above_the_minimum_before_it_eV": {"our DFT code": 0.437, "VASP": 0.439, "difference": "0.002 eV, 0.5% of their mean size"}, "top_above_the_minimum_after_it_eV": {"our DFT code": 0.065, "VASP": 0.067, "difference": "0.002 eV, of values near zero"}, "run_times": ["r²SCAN+rVV10 single point on a slab in our DFT code, with a search for lower electronic states, 3 runs (107 atoms): 191 to 282 s each on 16 vCPUs (AMD EPYC, Intel Xeon)."]}